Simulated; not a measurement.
{"film": "amorphous In–W–Zn oxide (In:W:Zn = 3:1:2)", "defect": "an oxygen vacancy", "series": "Oxygen vacancies in amorphous In–W–Zn oxide (In:W:Zn = 3:1:2), from site to site", "method": "Plane-wave PAW DFT in our DFT code, at the one k-point (¼, ¼, ¼) and at the film's own fixed lattice. r²SCAN found the structures, with the middle of a smooth cutoff at 330 eV in the searches and then at 540 eV. HSE06, DD-PBE0 and HISS are single points at those structures, at 510 eV. DD-PBE0 has 1/ε∞ = 0.254 of exact exchange, by the film's calculated ε∞, and HISS is a double range-separated hybrid. An even number of electrons was relaxed without spin, and then tested for a lower magnetic state in r²SCAN, but in the hybrids' single points only at saddles with a narrow gap, and where W has about a fifth or more of r²SCAN's highest filled level. \"HSE06, relaxed\" is no single point, but has each structure converged again in HSE06. At each charge DFT relaxed starting structures about the site, and for a full shell that stayed there a learned potential proposed more. The lowest form at the site was taken, which needn't be the lowest in the cell. Where hops were searched, it then settled, step by step, into any lower minimum that it reaches with its electrons kept, either over less than 0.2 eV or, if that minimum is no hop away, by a way no higher than its lowest hop. Values are for the settled form unless they say otherwise. No search was made for single electrons on one or two W ions, which r²SCAN may not hold. A vacancy lies at that O site of the perfect film which is left over when all O are matched to those by the least movement, so it can move while trapped electrons stay on some of the same metals. An ionised one often settles at another site, and its main level then includes that move. Annealing, which wasn't done, would let an ionised one find lower sites and the glass close up further about it, and so raise its levels. Where no other start held two electrons, some moved metals or an O by 1 to 3 Å to make room for them, and how fast such a form arises is unknown. A hop moves an O or H by over 1.5 Å to another site, or changes what an H is bonded to. It keeps any trapped electrons at every minimum and saddle on its way, and in r²SCAN has a barrier back of at least 0.15 eV. Its barrier is r²SCAN's highest saddle over the start, with no zero-point energy or correction for images. Where it has several, those within 0.1 eV of that one were tested too, and some lower ones, as where its prefactor is large. Its rate adds the waiting time over any of them that lengthens the wait by a quarter or more in some method. An untested one may still be the slowest. A rate is along that one way, and counts no time in any minimum but the start. A hop's end may fall further. A single hop may be undone, so these aren't the activation energies of diffusion. Climbing-image nudged elastic bands (NEBs) ran towards the likeliest neighbouring minima. A saddle was sought at each hump, and any that converged was relaxed down both sides, until saddles, or NEBs with no hump, joined the two ends, or a few rounds had run. The lowest hops found are given, with each sort of end in turn. Rates are from harmonic transition-state theory with quantum modes and no thermal expansion, times Skodje and Truhlar's tunnelling factor for a parabolic barrier. A prefactor is one saddle's rate divided by exp(−barrier/kT), so it includes the zero-point energy, which the barrier leaves out. Every method's rate has r²SCAN's prefactor, in which any other mode within 15 cm⁻¹ of zero counts as 15. The modes are the whole cell's, at the lower cutoff. Structures and charges are r²SCAN's. A metal counts as bonded to O and to H within 2.65 and 2.45 Å for In, 2.55 and 2.25 Å for W and 2.5 and 2.25 Å for Zn. A bond to O is broken or made if it passes that by 0.15 Å on both sides. Coordinates are in Å from the O, the vacant site, the H or the middle of two H.", "film's_making": "The film is modelled by 6 cubic and periodic cells of 155 atoms, with no surface and no hydrogen of their own. They're fully oxidised (In at +3, W at +6, Zn at +2), so no cation dopes them, and they have no carriers. A learned potential cooled each from a melt, at 30 K/ps from 1,900 to 700 K, at no pressure. Its cations began mixed at random, and cells so small can't show whether they would separate. r²SCAN relaxed the cells to zero pressure, though a cube keeps a shear stress, mostly of 1 to 2 GPa, and aged them: it put a vacancy (neutral, and +2) or a proton at each O, or a hydride beside each metal atom, relaxed, undid that and relaxed again, and kept forms that were over 0.04 eV lower with no O–O or metal–metal bond. A wider search can still find lower ones. A sputtered or ALD film isn't made so, and its structure may differ.", "known_errors": "A random sample of defects was repeated, across some tens of amorphous oxides of In or Sn with various other cations. At the same structures, 55 r²SCAN barriers differed in VASP by 0.04 eV (root mean square; 5% of their mean). Against the RPA at the same structures, 227 barriers differed by 14% of their mean in r²SCAN, 8% in HSE06, 7% in DD-PBE0 and 18% in HISS (root mean squares). On average r²SCAN's were 7% lower, and HISS's 7% higher. The following tests are of the same methods in amorphous In–Ga–Zn oxides, and not in this film. At 34 sites r²SCAN's search was repeated with twice the effort and another seed. Of their 50 lowest barriers, 37 stayed within 0.05 eV. The rest moved by a median of 24%, and three several-fold, mostly as the defect began in another form. At the full cutoff and with opposite finite differences, 12 hops' r²SCAN prefactors moved by 0.08 of a decade (root mean square; 20%), but the harmonic approximation itself wasn't tested. Converged again in cells eight times as large, in r²SCAN at the lower cutoff, 61 barriers moved by 0.10 eV (root mean square; 12% of their mean), and most where the defect rearranges the film widely. Nine more had saddles whose filled level lay over r²SCAN's conduction edge or within 0.3 eV of it, and at least four of those ionised. Even with their electrons kept at the defect, the nine fell by 25% on average (17% in HSE06 at those structures), and two by over 75%. ", "lab_check": "Nothing that this method gives for defects in this film has been checked against measurements. Against six measured amorphous oxides with Sn or Mg, HSE06's gaps were on average 31% too narrow, and HISS's and DD-PBE0's 12 and 15% off (root mean squares). What follows is of the same method in oxides of In, Ga and Zn alone. We found no measured barrier or rate that is known to be this defect's, so these values are unchecked. Models of films' anneals and transistors' drift that were built on like calculations have missed their tests against measurements.", "cell": {"atoms": "In30 W10 Zn20 O95", "side_Å": 12.55, "film's_density_g/cm³": 6.67}, "site": "cell 6, site 67 (In2Zn), an O that was chosen at random, apart from its cell's others", "charges": [{"charge": "+2", "start": {"vacant_O_site_in_the_perfect_film": {"its_metals_(and_how_many_O_each_has)": "Zn at 1.90 Å (4 O), In at 2.06 Å (5 O), In at 2.11 Å (6 O)", "Bader_charge_e": -1.28, "electron's_potential_energy_over_the_mean_at_O_eV": 0.63}}, "search": "14 relaxations at neighbouring places, 35 NEBs and 32 saddles", "hops": [{"hop": "the vacancy moves", "saddles_on_the_way": 1, "film's_change": {"furthest_move": "O by 1.52 Å", "move_over_0.5_Å": "7 O, 5 In and 2 Zn", "bonds_broken": "6 In–O and 3 Zn–O", "bonds_made": "6 In–O and 4 Zn–O"}, "saddle": {"its_unstable_mode_moves_most": "O", "moving_O's_metals": "Zn at 1.89 Å (4 O), In at 2.03 Å (5 O)", "atoms_within_3.5_Å_of_the_moving_O_xyz": "O 0.00 0.00 0.00; Zn 0.42 1.48 -1.10; In -0.49 -1.80 -0.81; O -1.61 -0.66 -2.44; O -0.79 2.87 -0.34; O -1.25 -2.16 1.84; In -0.65 2.54 1.76; In 1.70 0.41 2.63; O 2.35 1.90 -0.93; O 2.13 -1.41 1.91; In -1.90 -0.31 2.56; O -2.45 1.47 1.51; O 0.71 -3.22 0.01; O 1.50 2.39 1.73; O -0.28 0.94 3.23; O 0.22 1.31 -3.20; In 3.36 0.03 -0.87; In -2.78 1.97 -0.71", "imaginary_wavenumber_cm⁻¹": 53}, "end": {"metals_about_the_emptied_site": "In4"}, "end_over_the_start_eV": {"r²SCAN": -0.13, "HSE06": -0.06, "DD-PBE0": -0.06, "HISS": -0.03, "HSE06, relaxed": -0.03}, "barrier_eV": {"r²SCAN": 0.42, "HSE06": 0.49, "DD-PBE0": 0.49, "HISS": 0.56, "HSE06, relaxed": 0.52}, "barrier's_range_across_methods": {"eV": 0.14, "percent_of_their_mean": 29}, "repeats": [{"method": "Exact exchange with RPA correlation in our DFT code, on r²SCAN's orbitals, with a screening cutoff of 200 eV and at the same k-point and structures. The program warns of so coarse a mesh, but in one InGaZnO₄ cell a 2×2×2 one moved a level and two barriers by under 0.01 eV (about 1% of a barrier).", "barrier_eV": 0.42}], "zero-point_change_eV": -0.07, "rates": {"100 °C": {"prefactor_THz": 200.0, "log10_of_the_rate_per_second": {"r²SCAN": 8.7, "HSE06": 7.7, "DD-PBE0": 7.7, "HISS": 6.7, "HSE06, relaxed": 7.3}, "range_in_decades": 2.0}, "250 °C": {"prefactor_THz": 160.0, "log10_of_the_rate_per_second": {"r²SCAN": 10.2, "HSE06": 9.5, "DD-PBE0": 9.5, "HISS": 8.8, "HSE06, relaxed": 9.2}, "range_in_decades": 1.4}, "400 °C": {"prefactor_THz": 150.0, "log10_of_the_rate_per_second": {"r²SCAN": 11.1, "HSE06": 10.5, "DD-PBE0": 10.5, "HISS": 10.0, "HSE06, relaxed": 10.3}, "range_in_decades": 1.1}}}, {"hop": "the vacancy moves", "saddles_on_the_way": 4, "film's_change": {"furthest_move": "O by 2.47 Å", "move_over_0.5_Å": "9 O, 1 Zn, 3 In and 1 W", "bonds_broken": "3 In–O, 1 W–O and 5 Zn–O", "bonds_made": "7 In–O and 4 Zn–O"}, "saddle": {"its_unstable_mode_moves_most": "O", "moving_O's_metals": "Zn at 1.89 Å (4 O), In at 2.01 Å (5 O)", "atoms_within_3.5_Å_of_the_moving_O_xyz": "O 0.00 0.00 0.00; Zn -1.86 0.08 -0.33; In 1.34 -1.48 0.28; W 0.18 -0.32 -2.69; W 1.23 1.30 2.06; Zn 0.52 2.53 -1.00; O 0.49 2.55 0.97; O 1.23 -1.59 -1.93; O 1.63 -0.51 2.26; O 0.98 1.25 -2.36; O -1.56 0.24 -2.38; O -0.48 0.91 2.98; O -2.77 1.36 0.82; O 2.88 1.45 1.27; O -2.98 -1.40 -1.18", "imaginary_wavenumber_cm⁻¹": 117}, "end": {"metals_about_the_emptied_site": "WZn2"}, "end_over_the_start_eV": {"r²SCAN": -0.27, "HSE06": -0.22, "DD-PBE0": -0.23, "HISS": -0.3, "HSE06, relaxed": -0.22}, "barrier_eV": {"r²SCAN": 0.73, "HSE06": 0.71, "DD-PBE0": 0.71, "HISS": 0.61, "HSE06, relaxed": 0.7}, "barrier's_range_across_methods": {"eV": 0.11, "percent_of_their_mean": 17}, "zero-point_change_eV": 0.0, "other_saddles_that_slow_it": [{"over_r²SCAN's_highest_eV": {"r²SCAN": -0.02, "HSE06": 0.03, "DD-PBE0": 0.03, "HISS": 0.06}, "imaginary_wavenumber_cm⁻¹": 105, "zero-point_change_eV": -0.02, "prefactor_THz": {"100 °C": 24.0, "250 °C": 26.0, "400 °C": 26.0}}, {"over_r²SCAN's_highest_eV": {"r²SCAN": -0.08, "HSE06": -0.13, "DD-PBE0": -0.14, "HISS": -0.22}, "imaginary_wavenumber_cm⁻¹": 57, "zero-point_change_eV": 0.03, "prefactor_THz": {"100 °C": 3.3, "250 °C": 4.4, "400 °C": 5.0}}], "rates": {"100 °C": {"prefactor_THz": 41.0, "log10_of_the_rate_per_second": {"r²SCAN": 3.3, "HSE06": 3.2, "DD-PBE0": 3.3, "HISS": 4.2, "HSE06, relaxed": 3.5}, "range_in_decades": 1.0}, "250 °C": {"prefactor_THz": 50.0, "log10_of_the_rate_per_second": {"r²SCAN": 6.1, "HSE06": 6.1, "DD-PBE0": 6.2, "HISS": 6.9, "HSE06, relaxed": 6.3}, "range_in_decades": 0.8}, "400 °C": {"prefactor_THz": 54.0, "log10_of_the_rate_per_second": {"r²SCAN": 7.6, "HSE06": 7.6, "DD-PBE0": 7.7, "HISS": 8.3, "HSE06, relaxed": 7.8}, "range_in_decades": 0.7}}, "notes": ["Its rates count the other saddles given too, while the barrier and the prefactor beside them are those of r²SCAN's highest alone. A height over it is from single points at both saddles, as the search left them, with spin tested only at a narrow gap. Relaxed HSE06 takes HSE06's."]}, {"hop": "the vacancy moves", "saddles_on_the_way": 4, "film's_change": {"furthest_move": "O by 2.42 Å", "move_over_0.5_Å": "4 O, 2 Zn and 2 In", "bonds_broken": "4 In–O, 1 W–O and 5 Zn–O", "bonds_made": "6 In–O and 5 Zn–O"}, "saddle": {"its_unstable_mode_moves_most": "O", "moving_O's_metals": "Zn at 1.85 Å (4 O), In at 1.99 Å (5 O)", "atoms_within_3.5_Å_of_the_moving_O_xyz": "O 0.00 0.00 0.00; Zn -1.47 0.54 -0.99; In 1.67 -1.07 -0.15; O 2.09 0.03 1.81; W 1.69 1.82 1.45; O 0.00 1.51 2.47; O 0.83 2.87 0.24; O 1.53 -1.08 -2.35; O -2.37 1.87 0.15; O 0.61 -2.17 2.33; O -1.15 0.70 -2.96; W 0.57 0.06 -3.33; In -2.19 -2.54 -0.46; O -2.65 -0.97 -1.88; In 0.12 -0.51 3.36"}, "end": {"metals_about_the_emptied_site": "WZn2"}, "end_over_the_start_eV": {"r²SCAN": -0.34, "HSE06": -0.31, "DD-PBE0": -0.32, "HISS": -0.45, "HSE06, relaxed": -0.29}, "barrier_eV": {"r²SCAN": 0.87, "HSE06": 0.85, "DD-PBE0": 0.84, "HISS": 0.75, "HSE06, relaxed": 0.85}, "barrier's_range_across_methods": {"eV": 0.12, "percent_of_their_mean": 15}, "notes": ["It has no rates, as the start or the saddle has another imaginary mode, or the saddle none."]}]}, {"charge": "0", "start": {"vacant_O_site_in_the_perfect_film": {"its_metals_(and_how_many_O_each_has)": "Zn at 1.90 Å (4 O), In at 2.06 Å (5 O), In at 2.11 Å (6 O)", "Bader_charge_e": -1.28, "electron's_potential_energy_over_the_mean_at_O_eV": 0.63}, "trapped_electrons": {"of_the_highest_filled_level": "In with 3 O has 21% (and gains 0.86 e), Zn with 3 O has 15% (and gains 0.37 e)", "closest_of_those_metals": "In–Zn at 2.58 Å, against 3.44 in the perfect film"}}, "search": "15 relaxations at neighbouring places, 34 NEBs and 33 saddles", "ionising": "It can give electrons to the conduction band. In r²SCAN the lowest such way found has its top 0.73 eV over the start. That is only an upper bound, and has no rate, since the band lies well over its true edge at this k-point.", "hops": [{"hop": "the vacancy moves", "saddles_on_the_way": 3, "at_the_highest": "a rearrangement on the way", "film's_change": {"furthest_move": "O by 2.62 Å", "move_over_0.5_Å": "2 O and 3 In", "bonds_broken": "4 In–O", "bonds_made": "6 In–O and 1 Zn–O"}, "saddle": {"its_unstable_mode_moves_most": "O", "moving_O's_metals": "Zn at 1.96 Å (4 O), In at 2.08 Å (5 O), In at 2.18 Å (3 O)", "atoms_within_3.5_Å_of_the_moving_O_xyz": "O 0.00 0.00 0.00; Zn -0.11 1.73 -0.92; In 0.49 0.67 1.90; In -0.90 -1.21 -1.58; O 0.61 2.63 0.83; O 2.66 0.97 0.24; In 2.24 0.06 -1.79; O -2.76 -0.47 -0.87; O -1.49 1.36 2.25; O -0.34 -3.00 -0.56; O 1.58 2.09 -1.83; In -2.89 -0.11 1.38; In -0.29 -2.81 1.53; O 0.02 -1.34 3.12; O -2.24 -2.09 1.64; O 2.77 -1.89 -0.96; O -1.59 2.92 -1.08", "imaginary_wavenumber_cm⁻¹": 58}, "end": {"trapped_electrons": {"of_the_highest_filled_level": "In with 4 O has 28% (and gains 0.84 e), In with 5 O has 7% (and gains 0.18 e)", "closest_of_those_metals": "In–In at 3.01 Å, against 3.56 in the perfect film"}, "metals_about_the_emptied_site": "In3"}, "end_over_the_start_eV": {"r²SCAN": -0.6, "HSE06": -0.47, "DD-PBE0": -0.46, "HISS": -0.42, "HSE06, relaxed": -0.44}, "barrier_eV": {"r²SCAN": 0.54, "HSE06": 0.61, "DD-PBE0": 0.64, "HISS": 0.85, "HSE06, relaxed": 0.63}, "barrier's_range_across_methods": {"eV": 0.32, "percent_of_their_mean": 48}, "repeats": [{"method": "Exact exchange with RPA correlation in our DFT code, on r²SCAN's orbitals, with a screening cutoff of 200 eV and at the same k-point and structures. The program warns of so coarse a mesh, but in one InGaZnO₄ cell a 2×2×2 one moved a level and two barriers by under 0.01 eV (about 1% of a barrier).", "barrier_eV": 0.56}], "zero-point_change_eV": -0.04, "rates": {"100 °C": {"prefactor_THz": 12.0, "log10_of_the_rate_per_second": {"r²SCAN": 5.8, "HSE06": 4.8, "DD-PBE0": 4.5, "HISS": 1.5, "HSE06, relaxed": 4.5}, "range_in_decades": 4.3}, "250 °C": {"prefactor_THz": 9.7, "log10_of_the_rate_per_second": {"r²SCAN": 7.8, "HSE06": 7.1, "DD-PBE0": 6.8, "HISS": 4.8, "HSE06, relaxed": 6.9}, "range_in_decades": 3.1}, "400 °C": {"prefactor_THz": 9.0, "log10_of_the_rate_per_second": {"r²SCAN": 8.9, "HSE06": 8.4, "DD-PBE0": 8.2, "HISS": 6.6, "HSE06, relaxed": 8.2}, "range_in_decades": 2.4}}}], "notes": ["The search went on past any minimum in which its electrons stayed on the same two metals, or in the same lone pair of a Sn, Sb or Ge, and counted that as its own site."]}], "note_on_the_runs": "A run of rough relaxations has up to four, with the time of all and the steps of the longest.", "run_times": ["rough r²SCAN relaxations of a search, in our DFT code, 8 runs (154 atoms): 411 to 2,098 s each on 4 vCPUs (AMD EPYC, Intel Xeon).", "rough r²SCAN bands, with their saddles and descents, in our DFT code, 69 runs (154 atoms): 153 to 5,417 s each on 4 vCPUs (AMD EPYC, AMD EPYC 9755, Intel Xeon).", "r²SCAN saddle search and single point, in our DFT code, 5 runs (154 atoms): 486 to 817 s each on 8 vCPUs (Intel Xeon).", "single points in HSE06, DD-PBE0, HISS, with the search for lower states, in our DFT code, 8 runs (154 atoms): 41 to 125 s each on one H100.", "HSE06 saddle search and single point, in our DFT code, 4 runs (154 atoms): 33 to 46 s each on one H100.", "r²SCAN relaxation and single point, in our DFT code, 4 runs (154 atoms): 464 to 607 s each on 8 vCPUs (Intel Xeon).", "HSE06 relaxation and single point, in our DFT code, 4 runs (154 atoms): 25 to 50 s each on one H100.", "the whole cell's rough r²SCAN force constants, by finite differences, in our DFT code, 9 runs (154 atoms): 150 to 204 s each on one H100.", "single point with r²SCAN, then the RPA, in our DFT code, 4 runs (154 atoms): 80 to 92 s each on one H100.", "single points in r²SCAN, HSE06, DD-PBE0, HISS, with the search for lower states, in our DFT code, 6 runs (154 atoms): 45 to 126 s each on one H100."]}